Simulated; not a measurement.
{"formula": "LiBePO4", "space_group": "R3", "property": "effective masses", "method": {"name": "r²SCAN without spin–orbit coupling or phonons, as the bare bands' conductivity masses, averaged over each edge's carriers at 300 K", "program": "The DFT code and BoltzTraP2 26.3.1", "known_error": "We have no test on bands as narrow as its holes', whose masses depend strongly on the functional, and whose real carriers often hop as small polarons, while in our tests the electrons' masses of 12 semiconductors were 8% off HSE06's."}, "notes": ["A carrier's mass is the harmonic mean over directions.", "The distance to the next band is the least at one k-point, among the states within 0.1 eV of the edge.", "Coordinates of k are in the reciprocal axes of the conventional cell.", "The remaining notes are on the crystal's structure and ground state.", "The gap in r²SCAN is typically 20 to 30% too narrow, by our tests."], "values": {"electron_mass_mₑ": 0.59, "electron_masses_by_direction_mₑ": {"in the ab plane": 0.6, "along c": 0.58}, "electron_density_of_states_mass_mₑ": 0.58, "effective_density_of_conduction_states_at_300_K_per_cm3": 1.1e+19, "conduction_bottom_at": "Γ", "distance_to_the_next_conduction_band_eV": 2.12, "hole_mass_mₑ": 8.7, "hole_masses_by_direction_mₑ": {"in the ab plane": 12, "along c": 5.8}, "hole_density_of_states_mass_mₑ": 9.0, "effective_density_of_valence_states_at_300_K_per_cm3": 6.8e+20, "valence_top_at": "near k = (0, 0, 0.57)", "distance_to_the_next_valence_band_eV": 0.01}, "structure": {"cell": {"a": 12.862, "c": 8.535}, "sites": [["Li", "9b", 0.0147, 0.207, 0], ["Li", "9b", 0.1421, 0.6856, 0.1576], ["Be", "9b", 0.0048, 0.203, 0.6648], ["Be", "9b", 0.1389, 0.6863, 0.83], ["P", "9b", 0.019, 0.2148, 0.3313], ["P", "9b", 0.1337, 0.67, 0.4961], ["O", "9b", 0.001, 0.3495, 0.9975], ["O", "9b", 0.0075, 0.6554, 0.4978], ["O", "9b", 0.0605, 0.1956, 0.4931], ["O", "9b", 0.0915, 0.2123, 0.8069], ["O", "9b", 0.1027, 0.2184, 0.2], ["O", "9b", 0.1934, 0.1364, 0.987], ["O", "9b", 0.2072, 0.7513, 0.3603], ["O", "9b", 0.218, 0.1085, 0.3012]], "relaxed_in": "r²SCAN", "starting_structure": "a guess, made by putting other elements into another crystal's structure, and relaxing or resizing it with learned potentials"}, "ground_state": {"method": "r²SCAN", "program": "dft", "energy_above_hull_meV_per_atom": 0, "magnetic_order": "none"}, "run_times": {"this_property": ["r²SCAN single point with band energies, 5 runs (42 atoms, 3×3×3 k-mesh): from 17 s (bands at 85 k-points) to 2.5 min (bands at 320 k-points) on 16 vCPUs, summing to 7.3 min.", "r²SCAN single point with band energies (42 atoms, 3×3×3 k-mesh, bands at 1 k-point): 24 s on 4 vCPUs (Intel Xeon).", "BoltzTraP2, band interpolation and Boltzmann transport (42 atoms, 10 bands, 267 irreducible k-points): 5 s on 4 vCPUs (Intel Xeon).", "Together these used 2.0 vCPU-hours."]}}